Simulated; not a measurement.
{"material": "C2/c SrAl₄O₇(100) on P2₁/m HfSe₃(001)", "family": "junctions of semiconductors and insulators", "design": {"substrate": "HfSe3", "film": "SrAl4O7", "fit": 1}, "method": "One abrupt interface between two stoichiometric slabs in vacuum, at 0 K, with the film strained to the substrate. Indices are on the axes of each space group's standard setting. Each crystal was relaxed beforehand in r²SCAN+rVV10 in VASP. The learned potential PET-MAD ranked its faces and endings, and with D3 chose the arrangement, and but for magnetic metals and some other magnets set the film's thinning and inner displacements and each slab's far face, which DFT holds as they are. r²SCAN+rVV10 in our DFT code (PAW, 480 eV, dipole correction) relaxed up to 6 Å on each side of the interface, and the same atoms of each slab alone, for up to three pairs of endings. The values are those of the pair with the highest work of separation less the cost of its two cuts, which is the potential's less what the bare slabs gain in DFT. Band edges are those of the unstrained bulk crystals in HSE06, plus any spin–orbit shift from r²SCAN in VASP, lined up by the atoms' potentials in each slab's middle, and followed to the interface along any field there.", "check_against_measurements": {"summary": "The valence offsets were compared with published measurements on 103 pairs, whatever face was measured, and the conduction offsets on 40, many of them derived from measured gaps. They were 0.91 and 0.93 eV off (root mean square). Half of the valence offsets were within 0.38 eV, but 19 missed by over 1 eV, and the worst by 3.9 eV. Sorted afterwards, those with a face that is said to be made neutral by a partly filled plane, or with a warning of a field, did no better than predicting no change, and those with a gap of over 6 eV were about 1.2 eV off. The work and the dipole are unchecked. About a fifth of the library was added after this comparison: most of its magnets, ordered alloys and semimetals, every crystal of over 24 atoms, and those with Pr, Nd or a noble gas.", "properties": {"valence offset": {"bar": "missed, with a mean error in a change of 0.92 eV, against a bar of 0.35 and 1.76 for predicting no change", "least_change_taken_as_resolved": "0.95 eV"}, "conduction offset": {"bar": "missed, with a mean error in a change of 0.70 eV, against a bar of 0.35 and 1.42 for predicting no change", "least_change_taken_as_resolved": "0.95 eV"}}}, "warnings": ["Nothing tests how far the two crystals would react in time, or whether this interface could be grown. Other faces, endings or oxygen contents can give very different values."], "caution": "Some of these results are doubtful; see the notes after them.", "substrate": {"formula": "HfSe3", "space_group": "P2_1/m", "lattice_lengths_A": [5.377, 3.723, 9.495], "face": "(001)", "cells_in_the_ending": 1, "outer_planes_before_relaxing": "Se₂, Hf at 1.6 Å, Se at 2.6 Å", "on_the_relaxed_bare_face": "each element's outermost atom lies at a depth of 0.0 Å for Se and 1.6 Å for Hf", "hse06_gap_eV": 0.83, "r2scan_rvv10_gap_without_spin_orbit_coupling_eV": 0.45, "spin_orbit_coupling_included": true, "bare_ionisation_energy_eV": 5.64, "bare_electron_affinity_eV": 4.82}, "film": {"formula": "SrAl4O7", "space_group": "C2/c", "lattice_lengths_A": [13.008, 9.011, 5.534], "face": "(100)", "cells_in_the_ending": 1, "outer_planes_before_relaxing": "SrO, Al₂O₄ at 1.5 Å, Al₂O₂ at 2.2 Å (the cut goes through a plane of Sr₂O₂, and leaves it partly filled, with SrO)", "on_the_relaxed_bare_face": "each element's outermost atom lies at a depth of 0.0 Å for O, 0.3 Å for Sr and 1.1 Å for Al", "note": "The lattice lengths are the unstrained crystal's, and the bare levels the strained film's.", "hse06_gap_eV": 5.59, "r2scan_rvv10_gap_without_spin_orbit_coupling_eV": 4.42, "spin_orbit_coupling_included": true, "bare_ionisation_energy_eV": 6.45, "bare_electron_affinity_eV": 0.86}, "fit": "2 cells of SrAl₄O₇(100) on 5 of HfSe₃(001), with [001] along [100], in 100.1 Å² and 264 atoms; the film is strained by +3.3% and −2.9% in the plane and −0.1% along its normal", "values": {"valence_offset_eV": -0.84, "conduction_offset_eV": 3.92, "work_of_separation_J_per_m2": 0.31, "shortest_distance_across_A": 2.93, "interface_dipole_eV": -0.04, "alignment": "straddling (type I), with the lower conduction edge in HfSe₃ and the higher valence edge in HfSe₃"}, "standard_errors": {}, "definitions": {"valence_offset_eV": "The film's valence edge less the substrate's.", "conduction_offset_eV": "The film's conduction edge less the substrate's.", "work_of_separation_J_per_m2": "The energy to part the interface into two relaxed slabs, with the film still strained.", "shortest_distance_across_A": "The shortest distance between an atom of the substrate and one of the film.", "interface_dipole_eV": "How far joining raises the film's levels against the substrate's, from where a common vacuum level puts them."}, "search": ["the learned potential PET-MAD, with D3's dispersion, relaxed 32 placings, and has a work of separation of 0.39 J/m² for this one", "HfSe₃ ends, before relaxing and in one cell of its face, in Se₂, Hf at 1.6 Å, Se at 2.6 Å", "SrAl₄O₇ ends, before relaxing and in one cell of its face, in SrO, Al₂O₄ at 1.5 Å, Al₂O₂ at 2.2 Å (the cut goes through a plane of Sr₂O₂, and leaves it partly filled, with SrO)"], "other_endings": [], "bonding": "shortest distance across 2.93 Å (O–Se, the film's atom first); contacts within 1.17 times their covalent radii and 0.7 Å of both atoms' shortest: Sr–Se 4.0 per nm² at 3.30–3.51 Å", "structure": {"cell_A": [[0.0, 5.377, 0.0], [-18.615, 0.0, 0.0], [0.0, 0.0, 60.48]], "symbols": "Se Se Hf Se Se Hf Se Se Se Se Hf Se Se Hf Se Se Se Se Hf Se Se Hf Se Se Se Se Hf Se Se Hf Se Se Se Se Hf Se Se Hf Se Se Se Se Hf Se Se Hf Se Se Se Se Hf Se Se Hf Se Se Se Se Hf Se Se Hf Se Se Se Se Hf Se Se Hf Se Se Se Se Hf Se Se Hf Se Se Se Se Hf Se Se Hf Se Se Se Se Hf Se Se Hf Se Se Se Se Hf Se Se Hf Se Se Se Se Hf Se Se Hf Se Se Se Se Hf Se Se Hf Se Se Sr O O O Al Al O O Al Al O O O O Al Al O O Al Al O O Sr Sr O O O O Al Al O O Al Al O O O O Al Al O O Al Al O O Sr Sr O O O O Al Al O O Al Al O O O O Al Al O O Al Al O O Sr O Sr O O O Al Al O O Al Al O O O O Al Al O O Al Al O O Sr Sr O O O O Al Al O O Al Al O O O O Al Al O O Al Al O O Sr Sr O O O O Al Al O O Al Al O O O O Al Al O O Al Al O O Sr O", "substrate_atoms": 120, "positions_from_the_learned_potential_A": [[-13.96, 5.16, 7.5], [-13.97, 2.14, 7.52], [-12.1, 0.96, 9.12], [-12.1, 3.65, 10.11], [-13.96, 0.96, 11.09], [-13.96, 3.65, 12.08], [-12.1, 2.45, 13.68], [-12.1, 4.82, 13.71], [-13.96, 1.01, 16.92], [-13.96, 3.38, 16.95], [-12.1, 2.18, 18.55], [-12.1, 4.88, 19.53], [-13.96, 2.18, 20.52], [-13.96, 4.88, 21.5], [-12.1, 3.68, 23.09], [-12.1, 0.67, 23.13], [-13.96, 2.24, 26.34], [-13.96, 4.61, 26.37], [-12.1, 3.42, 27.97], [-12.08, 0.73, 28.94], [-13.95, 3.42, 29.94], [-13.92, 0.76, 30.89], [-12.07, 4.94, 32.52], [-12.12, 1.92, 32.59], [-10.24, 5.16, 7.5], [-10.24, 2.14, 7.52], [-8.38, 0.96, 9.12], [-8.38, 3.65, 10.11], [-10.24, 0.96, 11.09], [-10.24, 3.65, 12.08], [-8.38, 2.45, 13.68], [-8.38, 4.82, 13.71], [-10.24, 1.01, 16.92], [-10.24, 3.38, 16.95], [-8.38, 2.18, 18.55], [-8.38, 4.88, 19.53], [-10.24, 2.18, 20.52], [-10.24, 4.88, 21.5], [-8.38, 3.68, 23.09], [-8.38, 0.67, 23.13], [-10.24, 2.24, 26.34], [-10.24, 4.61, 26.37], [-8.38, 3.42, 27.97], [-8.38, 0.75, 28.95], [-10.24, 3.42, 29.94], [-10.23, 0.76, 30.94], [-8.41, 4.82, 32.34], [-8.34, 1.77, 32.74], [-6.51, 5.16, 7.5], [-6.52, 2.14, 7.52], [-4.66, 0.96, 9.12], [-4.65, 3.65, 10.11], [-6.52, 0.96, 11.09], [-6.52, 3.65, 12.08], [-4.65, 2.45, 13.68], [-4.65, 4.82, 13.71], [-6.52, 1.01, 16.92], [-6.52, 3.38, 16.95], [-4.65, 2.18, 18.55], [-4.65, 4.88, 19.53], [-6.52, 2.18, 20.52], [-6.52, 4.88, 21.5], [-4.65, 3.68, 23.09], [-4.65, 0.67, 23.13], [-6.52, 2.24, 26.34], [-6.52, 4.61, 26.37], [-4.65, 3.42, 27.97], [-4.65, 0.72, 28.96], [-6.53, 3.4, 29.92], [-6.51, 0.71, 30.94], [-4.67, 4.8, 32.47], [-4.64, 2.02, 32.44], [-2.79, 5.16, 7.5], [-2.8, 2.14, 7.52], [-0.93, 0.96, 9.12], [-0.93, 3.65, 10.11], [-2.79, 0.96, 11.09], [-2.79, 3.65, 12.08], [-0.93, 2.45, 13.68], [-0.93, 4.82, 13.71], [-2.79, 1.01, 16.92], [-2.79, 3.38, 16.95], [-0.93, 2.18, 18.55], [-0.93, 4.88, 19.53], [-2.79, 2.18, 20.52], [-2.79, 4.88, 21.5], [-0.93, 3.68, 23.09], [-0.93, 0.67, 23.13], [-2.79, 2.24, 26.34], [-2.79, 4.61, 26.37], [-0.93, 3.42, 27.97], [-0.94, 0.72, 28.96], [-2.77, 3.4, 29.93], [-2.79, 0.7, 30.96], [-0.88, 4.98, 32.65], [-0.97, 1.93, 32.49], [-17.68, 5.16, 7.5], [-17.69, 2.14, 7.52], [-15.83, 0.96, 9.12], [-15.82, 3.65, 10.11], [-17.69, 0.96, 11.09], [-17.68, 3.65, 12.08], [-15.82, 2.45, 13.68], [-15.82, 4.82, 13.71], [-17.68, 1.01, 16.92], [-17.68, 3.38, 16.95], [-15.82, 2.18, 18.55], [-15.82, 4.88, 19.53], [-17.68, 2.18, 20.52], [-17.68, 4.88, 21.5], [-15.82, 3.68, 23.09], [-15.82, 0.67, 23.13], [-17.68, 2.24, 26.34], [-17.68, 4.61, 26.37], [-15.82, 3.42, 27.97], [-15.82, 0.74, 28.96], [-17.69, 3.4, 29.94], [-17.73, 0.7, 30.93], [-15.73, 4.83, 32.35], [-15.91, 1.78, 32.67], [-5.66, 1.05, 52.66], [-3.42, 0.0, 52.98], [-7.38, 2.48, 51.92], [-7.79, 5.3, 52.08], [-3.66, 4.1, 51.71], [-11.71, 1.0, 51.89], [-5.33, 4.36, 51.38], [-10.18, 1.69, 51.97], [-7.04, 4.01, 51.24], [-8.6, 1.33, 51.44], [-3.58, 2.31, 51.25], [-11.7, 4.95, 50.81], [-7.51, 3.86, 49.54], [-8.4, 1.17, 49.6], [-4.03, 2.3, 49.37], [-11.65, 4.99, 49.08], [-5.64, 1.81, 48.91], [-10.12, 4.59, 48.42], [-7.31, 2.29, 48.71], [-8.48, 5.03, 48.64], [-3.56, 3.81, 48.64], [-12.24, 1.17, 48.61], [-10.73, 2.63, 47.15], [-4.93, 5.31, 47.15], [-8.04, 2.62, 47.15], [-7.62, 5.32, 47.15], [-12.13, 4.11, 45.68], [-3.52, 1.43, 45.68], [-8.42, 0.32, 45.65], [-7.24, 3.0, 45.64], [-10.08, 0.8, 45.57], [-5.58, 3.48, 45.57], [-11.66, 0.29, 45.04], [-4.0, 2.97, 45.05], [-8.34, 4.12, 44.77], [-7.32, 1.43, 44.77], [-11.98, 0.19, 43.28], [-3.68, 2.88, 43.29], [-8.65, 4.02, 43.01], [-7.01, 1.34, 43.01], [-10.23, 3.52, 42.48], [-5.43, 0.83, 42.48], [-11.9, 3.99, 42.41], [-3.77, 1.31, 42.42], [-8.18, 0.19, 42.38], [-7.49, 2.88, 42.37], [-6.07, 4.38, 40.9], [-9.58, 1.68, 40.91], [-3.39, 4.37, 40.9], [-12.28, 1.69, 40.91], [-7.46, 0.5, 39.44], [-8.08, 3.13, 39.47], [-3.7, 2.02, 39.34], [-11.85, 4.67, 39.41], [-5.38, 2.49, 39.19], [-10.2, 5.1, 39.65], [-6.98, 2.0, 38.7], [-8.67, 4.69, 38.99], [-3.5, 0.44, 38.52], [-11.91, 3.15, 38.46], [-7.46, 1.97, 36.84], [-8.63, 4.71, 37.27], [-3.99, 0.3, 36.82], [-11.74, 3.01, 36.61], [-5.69, 5.3, 36.71], [-10.17, 2.63, 36.05], [-7.35, 0.18, 36.37], [-8.62, 3.28, 36.19], [-3.67, 1.86, 36.18], [-12.5, 4.44, 35.97], [-5.33, 3.28, 35.3], [-7.6, 4.28, 35.11], [-14.97, 1.05, 52.66], [-12.72, 0.0, 52.98], [-16.68, 2.48, 51.92], [-17.1, 5.3, 52.08], [-12.96, 4.1, 51.71], [-2.4, 1.0, 51.89], [-14.64, 4.36, 51.38], [-0.87, 1.69, 51.97], [-16.34, 4.01, 51.24], [-17.91, 1.33, 51.44], [-12.89, 2.31, 51.25], [-2.39, 4.95, 50.81], [-16.82, 3.86, 49.54], [-17.71, 1.17, 49.6], [-13.34, 2.3, 49.37], [-2.35, 4.99, 49.08], [-14.95, 1.81, 48.91], [-0.82, 4.59, 48.42], [-16.62, 2.29, 48.71], [-17.78, 5.03, 48.64], [-12.86, 3.81, 48.64], [-2.93, 1.17, 48.61], [-1.42, 2.63, 47.15], [-14.24, 5.31, 47.15], [-17.35, 2.62, 47.15], [-16.93, 5.32, 47.15], [-2.83, 4.11, 45.68], [-12.83, 1.43, 45.68], [-17.73, 0.32, 45.65], [-16.55, 3.0, 45.64], [-0.78, 0.8, 45.57], [-14.88, 3.48, 45.57], [-2.36, 0.29, 45.04], [-13.3, 2.97, 45.05], [-17.64, 4.12, 44.77], [-16.63, 1.43, 44.77], [-2.67, 0.19, 43.28], [-12.99, 2.88, 43.29], [-17.96, 4.02, 43.01], [-16.32, 1.34, 43.01], [-0.92, 3.52, 42.48], [-14.74, 0.83, 42.48], [-2.59, 3.99, 42.41], [-13.07, 1.31, 42.42], [-17.49, 0.19, 42.38], [-16.79, 2.88, 42.37], [-15.38, 4.38, 40.9], [-0.28, 1.68, 40.91], [-12.7, 4.37, 40.9], [-2.97, 1.69, 40.91], [-16.76, 0.5, 39.44], [-17.38, 3.13, 39.47], [-13.01, 2.03, 39.34], [-2.53, 4.66, 39.42], [-14.68, 2.5, 39.19], [-0.88, 5.09, 39.66], [-16.29, 2.01, 38.69], [-17.97, 4.69, 38.99], [-12.81, 0.46, 38.51], [-2.59, 3.14, 38.47], [-16.76, 1.97, 36.84], [-17.92, 4.72, 37.27], [-13.3, 0.33, 36.81], [-2.42, 2.99, 36.62], [-15.0, 5.3, 36.66], [-0.84, 2.61, 36.07], [-16.67, 0.19, 36.35], [-17.92, 3.28, 36.19], [-13.0, 1.88, 36.17], [-3.2, 4.41, 35.98], [-14.61, 3.33, 35.23], [-16.94, 4.29, 35.09]], "relaxed_positions_A": [[-13.96, 5.16, 7.5], [-13.97, 2.14, 7.52], [-12.1, 0.96, 9.12], [-12.1, 3.65, 10.11], [-13.96, 0.96, 11.09], [-13.96, 3.65, 12.08], [-12.1, 2.45, 13.68], [-12.1, 4.82, 13.71], [-13.96, 1.01, 16.92], [-13.96, 3.38, 16.95], [-12.1, 2.18, 18.55], [-12.1, 4.88, 19.53], [-13.96, 2.18, 20.52], [-13.96, 4.88, 21.5], [-12.1, 3.68, 23.09], [-12.1, 0.67, 23.13], [-13.96, 2.24, 26.34], [-13.96, 4.61, 26.37], [-12.1, 3.42, 27.97], [-12.09, 0.73, 28.94], [-13.95, 3.42, 29.93], [-13.93, 0.75, 30.9], [-12.09, 4.94, 32.54], [-12.12, 1.93, 32.58], [-10.24, 5.16, 7.5], [-10.24, 2.14, 7.52], [-8.38, 0.96, 9.12], [-8.38, 3.65, 10.11], [-10.24, 0.96, 11.09], [-10.24, 3.65, 12.08], [-8.38, 2.45, 13.68], [-8.38, 4.82, 13.71], [-10.24, 1.01, 16.92], [-10.24, 3.38, 16.95], [-8.38, 2.18, 18.55], [-8.38, 4.88, 19.53], [-10.24, 2.18, 20.52], [-10.24, 4.88, 21.5], [-8.38, 3.68, 23.09], [-8.38, 0.67, 23.13], [-10.24, 2.24, 26.34], [-10.24, 4.61, 26.37], [-8.38, 3.42, 27.97], [-8.39, 0.75, 28.94], [-10.24, 3.42, 29.94], [-10.24, 0.75, 30.93], [-8.41, 4.82, 32.35], [-8.36, 1.79, 32.7], [-6.51, 5.16, 7.5], [-6.52, 2.14, 7.52], [-4.66, 0.96, 9.12], [-4.65, 3.65, 10.11], [-6.52, 0.96, 11.09], [-6.52, 3.65, 12.08], [-4.65, 2.45, 13.68], [-4.65, 4.82, 13.71], [-6.52, 1.01, 16.92], [-6.52, 3.38, 16.95], [-4.65, 2.18, 18.55], [-4.65, 4.88, 19.53], [-6.52, 2.18, 20.52], [-6.52, 4.88, 21.5], [-4.65, 3.68, 23.09], [-4.65, 0.67, 23.13], [-6.52, 2.24, 26.34], [-6.52, 4.61, 26.37], [-4.65, 3.42, 27.97], [-4.65, 0.72, 28.97], [-6.52, 3.41, 29.93], [-6.56, 0.72, 30.9], [-4.67, 4.94, 32.55], [-4.65, 1.92, 32.48], [-2.79, 5.16, 7.5], [-2.8, 2.14, 7.52], [-0.93, 0.96, 9.12], [-0.93, 3.65, 10.11], [-2.79, 0.96, 11.09], [-2.79, 3.65, 12.08], [-0.93, 2.45, 13.68], [-0.93, 4.82, 13.71], [-2.79, 1.01, 16.92], [-2.79, 3.38, 16.95], [-0.93, 2.18, 18.55], [-0.93, 4.88, 19.53], [-2.79, 2.18, 20.52], [-2.79, 4.88, 21.5], [-0.93, 3.68, 23.09], [-0.93, 0.67, 23.13], [-2.79, 2.24, 26.34], [-2.79, 4.61, 26.37], [-0.93, 3.42, 27.97], [-0.93, 0.72, 28.95], [-2.79, 3.41, 29.94], [-2.76, 0.71, 30.92], [-0.9, 4.93, 32.6], [-0.95, 1.91, 32.53], [-17.68, 5.16, 7.5], [-17.69, 2.14, 7.52], [-15.83, 0.96, 9.12], [-15.82, 3.65, 10.11], [-17.69, 0.96, 11.09], [-17.68, 3.65, 12.08], [-15.82, 2.45, 13.68], [-15.82, 4.82, 13.71], [-17.68, 1.01, 16.92], [-17.68, 3.38, 16.95], [-15.82, 2.18, 18.55], [-15.82, 4.88, 19.53], [-17.68, 2.18, 20.52], [-17.68, 4.88, 21.5], [-15.82, 3.68, 23.09], [-15.82, 0.67, 23.13], [-17.68, 2.24, 26.34], [-17.68, 4.61, 26.37], [-15.82, 3.42, 27.97], [-15.83, 0.74, 28.96], [-17.69, 3.4, 29.94], [-17.71, 0.71, 30.92], [-15.75, 4.83, 32.35], [-15.89, 1.8, 32.66], [-5.66, 1.08, 52.67], [-3.42, 0.03, 52.98], [-7.38, 2.5, 51.92], [-7.79, 5.32, 52.08], [-3.66, 4.13, 51.72], [-11.71, 1.02, 51.89], [-5.33, 4.39, 51.39], [-10.18, 1.71, 51.97], [-7.04, 4.03, 51.25], [-8.6, 1.35, 51.44], [-3.58, 2.33, 51.25], [-11.7, 4.97, 50.81], [-7.51, 3.89, 49.54], [-8.41, 1.19, 49.6], [-4.03, 2.32, 49.37], [-11.66, 5.02, 49.09], [-5.64, 1.83, 48.91], [-10.12, 4.61, 48.42], [-7.31, 2.31, 48.72], [-8.48, 5.05, 48.64], [-3.56, 3.83, 48.64], [-12.24, 1.19, 48.61], [-10.73, 2.65, 47.15], [-4.93, 5.33, 47.16], [-8.04, 2.65, 47.15], [-7.62, 5.34, 47.16], [-12.13, 4.14, 45.69], [-3.52, 1.45, 45.69], [-8.42, 0.34, 45.65], [-7.24, 3.02, 45.65], [-10.08, 0.82, 45.57], [-5.58, 3.5, 45.58], [-11.67, 0.31, 45.05], [-4.0, 3.0, 45.05], [-8.34, 4.14, 44.78], [-7.32, 1.45, 44.77], [-11.98, 0.21, 43.29], [-3.69, 2.9, 43.29], [-8.65, 4.05, 43.02], [-7.01, 1.36, 43.02], [-10.23, 3.54, 42.49], [-5.43, 0.86, 42.49], [-11.9, 4.01, 42.42], [-3.77, 1.33, 42.42], [-8.18, 0.22, 42.38], [-7.49, 2.91, 42.38], [-6.08, 4.4, 40.91], [-9.58, 1.7, 40.91], [-3.39, 4.4, 40.91], [-12.28, 1.71, 40.91], [-7.45, 0.52, 39.42], [-8.07, 3.16, 39.46], [-3.69, 2.04, 39.35], [-11.85, 4.69, 39.42], [-5.36, 2.53, 39.15], [-10.2, 5.12, 39.64], [-6.98, 2.03, 38.7], [-8.67, 4.71, 38.99], [-3.5, 0.46, 38.52], [-11.91, 3.17, 38.45], [-7.45, 2.0, 36.84], [-8.62, 4.74, 37.26], [-3.96, 0.32, 36.81], [-11.73, 3.02, 36.61], [-5.67, 5.35, 36.68], [-10.16, 2.65, 36.04], [-7.35, 0.21, 36.37], [-8.62, 3.31, 36.19], [-3.61, 1.83, 36.13], [-12.51, 4.44, 35.98], [-5.34, 3.25, 35.42], [-7.59, 4.31, 35.11], [-14.97, 1.08, 52.67], [-12.73, 0.03, 52.98], [-16.68, 2.5, 51.92], [-17.1, 5.32, 52.08], [-12.97, 4.13, 51.72], [-2.4, 1.02, 51.89], [-14.64, 4.39, 51.39], [-0.88, 1.71, 51.97], [-16.35, 4.03, 51.25], [-17.91, 1.35, 51.44], [-12.89, 2.33, 51.25], [-2.39, 4.97, 50.81], [-16.82, 3.89, 49.54], [-17.71, 1.19, 49.6], [-13.34, 2.32, 49.37], [-2.35, 5.02, 49.09], [-14.95, 1.83, 48.91], [-0.82, 4.61, 48.42], [-16.62, 2.31, 48.72], [-17.78, 5.05, 48.64], [-12.86, 3.83, 48.64], [-2.93, 1.19, 48.61], [-1.42, 2.65, 47.15], [-14.24, 5.33, 47.16], [-17.35, 2.65, 47.15], [-16.93, 5.34, 47.16], [-2.83, 4.14, 45.69], [-12.83, 1.45, 45.69], [-17.73, 0.34, 45.65], [-16.55, 3.02, 45.65], [-0.78, 0.82, 45.57], [-14.88, 3.5, 45.58], [-2.36, 0.31, 45.05], [-13.3, 3.0, 45.05], [-17.65, 4.14, 44.78], [-16.63, 1.45, 44.77], [-2.67, 0.21, 43.29], [-12.99, 2.9, 43.29], [-17.96, 4.05, 43.02], [-16.32, 1.36, 43.02], [-0.93, 3.54, 42.49], [-14.74, 0.86, 42.49], [-2.59, 4.01, 42.42], [-13.07, 1.33, 42.42], [-17.49, 0.22, 42.38], [-16.79, 2.91, 42.38], [-15.38, 4.4, 40.91], [-0.28, 1.7, 40.91], [-12.7, 4.4, 40.91], [-2.97, 1.71, 40.91], [-16.76, 0.52, 39.42], [-17.38, 3.16, 39.46], [-13.0, 2.05, 39.35], [-2.53, 4.67, 39.42], [-14.68, 2.53, 39.17], [-0.89, 5.12, 39.64], [-16.28, 2.04, 38.7], [-17.97, 4.71, 38.99], [-12.81, 0.48, 38.52], [-2.59, 3.15, 38.46], [-16.74, 2.01, 36.83], [-17.93, 4.75, 37.26], [-13.29, 0.34, 36.81], [-2.4, 2.99, 36.62], [-14.99, 5.34, 36.66], [-0.82, 2.63, 36.05], [-16.66, 0.22, 36.36], [-17.91, 3.32, 36.19], [-12.96, 1.87, 36.14], [-3.21, 4.4, 35.99], [-14.62, 3.31, 35.31], [-16.93, 4.33, 35.09]], "largest_force_eV_per_A": 0.077}, "notes_on_the_results": {"warnings": ["SrAl₄O₇'s bare levels, and so the dipole, are those of its partly filled plane, and may be far from a real surface's. So may the line-up, where the crystals hardly bond."]}, "run_times": ["structure search with the learned potential PET-MAD and D3 (264 atoms): 739 s on 16 vCPUs (AMD EPYC).", "r²SCAN+rVV10 potentials and edges of a bulk crystal in our DFT code, 2 runs (8 to 24 atoms): 6 s each on 16 vCPUs (AMD EPYC).", "HSE06 band edges of a bulk crystal in our DFT code, 2 runs (8 to 24 atoms): 15 s each on 16 vCPUs (AMD EPYC).", "r²SCAN+rVV10 relaxation of a slab in our DFT code, 4 runs (120 to 264 atoms): 163 to 5,866 s each on 16 vCPUs (Intel Xeon).", "r²SCAN+rVV10 single point of a slab in our DFT code, 3 runs (120 to 264 atoms): 64 to 1,526 s each on 16 vCPUs (Intel Xeon)."]}